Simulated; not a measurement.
{"series": "Thermal ALD on RuAl(110) with Al(CH3)3", "what_changes": "the metal's precursor", "about": "These values are gathered from the members' own records, and the series may have further members that aren't given here. A pair of members is compared in the methods that have both. The methods disagree on it if two put it in opposite orders, each by more than any stated margin, and it's otherwise too close to tell if one is within that margin. Signs are counted likewise. A percentage is null where the mean size is within the margin. Agreement between methods doesn't show that they're right.", "quantities": [{"quantity": "the lowest temperature at which the film grows, limited or not, in K", "methods_and_checks": ["Our own mean-field simulations of thermal ALD on one face of the film, every 25 °C from 50 to 650 °C, with rate constants from plane-wave DFT: rev-vdW-DF2's structures and vibrations, and each functional's single points. Doses are 10 Pa of the precursor for 2 s and 100 Pa of each co-reactant for 10 s. optB88-vdW is close kin to rev-vdW-DF2, and RPBE has no dispersion, which can give a molecule a false barrier to landing. The model has only the film's own surface and buries free carbon only where a quantity says so, so it can miss the decomposition that ends a real window. It assumes that by-products never return, so that an uphill cycle can run, that a dose of Si or B limits itself, and that just one layer of a compound film can react in a cycle, and mixes freely. It also assumes that H and a co-reactant's own species don't crowd the precursor's, though in DFT's layers they do. Many windows rest on that, so a note gives rev-vdW-DF2's value with shared crowding where it differs. Each cycle has its own list of steps, whose choice can change a carbon-bearing precursor's growth hundreds of times, and decide whether there is any. A full layer can jam, since a step's products need their whole size in it, which can give a false lack of growth. Growth can be very sensitive to those sizes: making one residue 7% smaller cut one cycle's a hundredfold, and giving fragments that differ only in H their own sizes, in place of one, moved some onsets by over 200 K, in several functionals alike. Growth counts as the film's where it's near its composition, the precursor doesn't go on depositing with its residues, and no one foreign solid stays favoured, with over one atom a nm² of its foreign elements on the face, through all the doses (in unlimited growth, the precursor's) of the last cycle, or of most of the last ones where they swing. One usually is after some dose, so a real film may be impure. Growth doesn't count as self-limited where a longer dose of the precursor, or of a co-reactant with Al or Zn, was found to raise the deposit steeply, to several layers. All four functionals put every checked deposition from a halide, a carbonyl or RuO4 too far uphill, by about half of its enthalpy's mean size, so a lack of growth, or etching, may be false even where they agree. This model missed our pass mark against published processes (70% of each outcome right, and temperatures within 50 K, better than guessing their median and 75% in order). So did an earlier version, whose cases guided its changes. It ran at its own doses, on flat faces, and is fitted to no case, but wasn't built blind to any. Growth counted, self-limited or not, at any temperature that the paper tried, unless one foreign solid stayed favoured. The figures are rev-vdW-DF2's. Its new cases are too few for a pass. Of 6 processes that grew the metal, it grew it in 3, but all of those are just old cases with one more dose. In 6 that grew an oxide or a nitride, it grew no metal, but nothing else either. For 7 precursors, its temperatures of decomposition were a mean 219 K from the published ones (42% of the absolute temperature; +162 K with its sign), or 120 K (23%; +40 K) if their carbon can become graphite, against 85 K for guessing their median. Many of the published ones are only upper bounds, and one is disputed. On the old cases, which are no test of the changes, it grew the metal in 19 of the 24 that did (RPBE in 4, and rev-vdW-DF2 in 2 if every adsorbate crowds every other), and wrongly in 3 of the 11 that didn't. It was off by 78 K (16%; +58 K) in 18 lowest reported temperatures of growth, against 47 K for guessing, and by 267 K (50%; +255 K) in 8 of decomposition, or 126 K (24%; +37 K) with graphite, against 86 K. Temperatures outside 50 to 650 °C count as those ends, and without graphite 9 of the 15 precursors didn't decompose below 650 °C. Most of the processes that grew the metal burn the ligands of Ru, Rh or Ir, and none confirms the model's growth from a chloride, or of a silicide or an aluminide. The model also missed our pass mark on published processes for Co, Cu, Ni, Pt, W and four nitrides, with no silicide or aluminide among them. They were listed beforehand, but the model was then changed after runs on closely related cycles, and a few weren't calculated. In rev-vdW-DF2 it grew the metal in 13 of 15 that did (7 if every adsorbate crowds every other, and 4 in RPBE), though two of those were only a Cu precursor's own decomposition. The count stayed at 13 until more of nitrogen's steps were added, which made it 14, but that came after these results had been seen, so the gain is no test. It grew the metal in just 2 of 12 more that had been set aside as poorer tests. It grew a conducting nitride in 2 of 10 that did, and only from 450 °C. Of 28 that gave an oxide, another nitride or nothing, it wrongly grew the conductor in 11 (4 with that crowding), and nothing in 14. With O₂ or O₃ as the only co-reactant, all 12 processes of Co, Cu, Ni and W really gave oxides, but it gave the metal in 7. It was off by a mean 122 K (23% of the absolute temperature; +89 K with its sign) in 11 lowest reported temperatures of growth, most of all on the nitrides, against 79 K for guessing their median. In 11 temperatures of decomposition, many only bounds and none on Cu or Ni, it was off by 264 K (51%; +264 K), or 135 K (26%; +84 K) with graphite, against 66 K. Those figures count as 650 °C the 2 that didn't grow below that, and the 7 that didn't decompose (1 with graphite)."], "members": [{"member": "Ru(C6H6)(chd)", "note": "None up to 923 K in rev-vdW-DF2, r²SCAN+rVV10, optB88-vdW and RPBE. The precursor's carbon has no sink in the model's main runs, so any that stays shuts the face, and limits the growth by assumption. A lack of deposition by the precursor alone, or a window's upper end, is therefore no sign that it's stable. In the other limit, if its carbon can also become graphite with no barrier, which may be too easy, the precursor alone first goes on depositing at 250 °C in rev-vdW-DF2. Only bare C atoms and chains become graphite, so any other fragments can jam the face, and delay that by over 100 K."}, {"member": "Ru(CO)5", "note": "None up to 923 K in rev-vdW-DF2, r²SCAN+rVV10, optB88-vdW and RPBE. The cycles already deposit from 398 K in rev-vdW-DF2 (solid C), 673 K in r²SCAN+rVV10 (solid C), 373 K in optB88-vdW (solid C) and 748 K in RPBE (solid C), and only the favouring of that solid keeps this from counting. How much of it would form wasn't calculated. Any metal from the precursor by itself grows at this compound face's rates, though it would soon cover the face, so such growth may be false. The precursor's carbon has no sink in the model's main runs, so any that stays shuts the face, and limits the growth by assumption. A lack of deposition by the precursor alone, or a window's upper end, is therefore no sign that it's stable. In the other limit, if its carbon can also become graphite with no barrier, which may be too easy, the precursor alone first goes on depositing at 125 °C in rev-vdW-DF2. Only bare C atoms and chains become graphite, so any other fragments can jam the face, and delay that by over 100 K. At 325 to 350 °C in rev-vdW-DF2; 400 °C in r²SCAN+rVV10 the cycles don't settle, but swing, and their mean is given. Such swings need the model's uniform layer, and may not be real."}, {"member": "Ru(EtCp)2", "note": "None up to 923 K in rev-vdW-DF2, r²SCAN+rVV10, optB88-vdW and RPBE. The precursor's carbon has no sink in the model's main runs, so any that stays shuts the face, and limits the growth by assumption. A lack of deposition by the precursor alone, or a window's upper end, is therefore no sign that it's stable. In the other limit, if its carbon can also become graphite with no barrier, which may be too easy, the precursor alone first goes on depositing at 225 °C in rev-vdW-DF2. Only bare C atoms and chains become graphite, so any other fragments can jam the face, and delay that by over 100 K."}, {"member": "Ru(Me-amd)2(CO)2", "note": "None up to 923 K in rev-vdW-DF2, r²SCAN+rVV10, optB88-vdW and RPBE. As the precursor lands, a ligand already lets go of much of its hold on the metal, so its binding includes that, and its first barriers aren't those of the whole molecule. Whether a search finds such a form is partly chance, and can make similar precursors' binding differ by over 2 eV. The precursor's carbon has no sink in the model's main runs, so any that stays shuts the face, and limits the growth by assumption. A lack of deposition by the precursor alone, or a window's upper end, is therefore no sign that it's stable. In the other limit, if its carbon can also become graphite with no barrier, which may be too easy, the precursor alone first goes on depositing at 200 °C in rev-vdW-DF2. Only bare C atoms and chains become graphite, so any other fragments can jam the face, and delay that by over 100 K."}, {"member": "Ru(acac)2(CO)2", "note": "None up to 923 K in rev-vdW-DF2, r²SCAN+rVV10, optB88-vdW and RPBE. The precursor's carbon has no sink in the model's main runs, so any that stays shuts the face, and limits the growth by assumption. A lack of deposition by the precursor alone, or a window's upper end, is therefore no sign that it's stable. In the other limit, if its carbon can also become graphite with no barrier, which may be too easy, the precursor alone first goes on depositing at 450 °C in rev-vdW-DF2. Only bare C atoms and chains become graphite, so any other fragments can jam the face, and delay that by over 100 K."}, {"member": "Ru(acac)3", "note": "None up to 923 K in rev-vdW-DF2, r²SCAN+rVV10, optB88-vdW and RPBE. As the precursor lands, a ligand already lets go of much of its hold on the metal, so its binding includes that, and its first barriers aren't those of the whole molecule. Whether a search finds such a form is partly chance, and can make similar precursors' binding differ by over 2 eV. The precursor's carbon has no sink in the model's main runs, so any that stays shuts the face, and limits the growth by assumption. A lack of deposition by the precursor alone, or a window's upper end, is therefore no sign that it's stable. In the other limit, if its carbon can also become graphite with no barrier, which may be too easy, the precursor alone first goes on depositing at 500 °C in rev-vdW-DF2. Only bare C atoms and chains become graphite, so any other fragments can jam the face, and delay that by over 100 K."}, {"member": "Ru(chd)(CO)3", "note": "None up to 923 K in rev-vdW-DF2, r²SCAN+rVV10, optB88-vdW and RPBE. In rev-vdW-DF2 it may lie at a temperature above 673 K whose equations couldn't be integrated. Any metal from the precursor by itself grows at this compound face's rates, though it would soon cover the face, so such growth may be false. The precursor's carbon has no sink in the model's main runs, so any that stays shuts the face, and limits the growth by assumption. A lack of deposition by the precursor alone, or a window's upper end, is therefore no sign that it's stable. In the other limit, if its carbon can also become graphite with no barrier, which may be too easy, the precursor alone first goes on depositing at 175 °C in rev-vdW-DF2. Only bare C atoms and chains become graphite, so any other fragments can jam the face, and delay that by over 100 K."}, {"member": "Ru(dmbd)(CO)3", "note": "None up to 923 K in rev-vdW-DF2, r²SCAN+rVV10, optB88-vdW and RPBE. The precursor's carbon has no sink in the model's main runs, so any that stays shuts the face, and limits the growth by assumption. A lack of deposition by the precursor alone, or a window's upper end, is therefore no sign that it's stable. In the other limit, if its carbon can also become graphite with no barrier, which may be too easy, the precursor alone first goes on depositing at 175 °C in rev-vdW-DF2. Only bare C atoms and chains become graphite, so any other fragments can jam the face, and delay that by over 100 K."}, {"member": "Ru(tmm)(CO)3", "note": "None up to 923 K in rev-vdW-DF2, r²SCAN+rVV10, optB88-vdW and RPBE. The precursor's carbon has no sink in the model's main runs, so any that stays shuts the face, and limits the growth by assumption. A lack of deposition by the precursor alone, or a window's upper end, is therefore no sign that it's stable. In the other limit, if its carbon can also become graphite with no barrier, which may be too easy, the precursor alone first goes on depositing at 150 °C in rev-vdW-DF2. Only bare C atoms and chains become graphite, so any other fragments can jam the face, and delay that by over 100 K."}, {"member": "Ru3(CO)12", "note": "None up to 923 K in rev-vdW-DF2, r²SCAN+rVV10, optB88-vdW and RPBE. The cycles already deposit from 548 K in rev-vdW-DF2 (solid C), 723 K in r²SCAN+rVV10 (solid C) and 398 K in optB88-vdW (solid C), and only the favouring of that solid keeps this from counting. How much of it would form wasn't calculated. Any metal from the precursor by itself grows at this compound face's rates, though it would soon cover the face, so such growth may be false. The precursor's carbon has no sink in the model's main runs, so any that stays shuts the face, and limits the growth by assumption. A lack of deposition by the precursor alone, or a window's upper end, is therefore no sign that it's stable. In the other limit, if its carbon can also become graphite with no barrier, which may be too easy, the precursor alone first goes on depositing at 150 °C in rev-vdW-DF2. Only bare C atoms and chains become graphite, so any other fragments can jam the face, and delay that by over 100 K. At 300 °C in optB88-vdW the cycles don't settle, but swing, and their mean is given. Such swings need the model's uniform layer, and may not be real."}, {"member": "RuCl4", "note": "None up to 923 K in RPBE. With shared crowding, none. The cycles already deposit from 398 K in r²SCAN+rVV10 (solid C) and 573 K in RPBE (solid C), and only the favouring of that solid keeps this from counting. How much of it would form wasn't calculated. At 200 °C rev-vdW-DF2 favours solid C after Al(CH3)3, by 1.47 eV an atom. The model keeps such atoms on top, for another dose to remove, so a real film may be less pure, or that solid. Any metal from the precursor by itself grows at this compound face's rates, though it would soon cover the face, so such growth may be false. RuCl3 (which is assumed to be as volatile as RuI3) leaves as fast as its vapour pressure in the model allows at 400 to 625 °C in rev-vdW-DF2; 350 to 600 °C in r²SCAN+rVV10; 425 to 650 °C in optB88-vdW. That rate is an upper bound, and the pressure can be several powers of ten off, so any etching, onset or end of growth there is unsure. Each functional takes free RuCl4 at its own lowest spin, with 0 unpaired electrons in rev-vdW-DF2, but 4 in r²SCAN+rVV10. On the face they all began from rev-vdW-DF2's spin, so one that favours another may bind it too weakly, by up to several tenths of an eV. In rev-vdW-DF2 at 200 °C more of the metal goes into Ru2Al3 than into RuAl. It counts as the film because the whole deposit is within 9 at.% of its composition. At 75 °C in r²SCAN+rVV10 the cycles don't settle, but swing, and their mean is given. Such swings need the model's uniform layer, and may not be real. In rev-vdW-DF2 at 150 to 400 °C a dose converts or removes nearly all of the main solid in the one layer within reach, so with a deeper reach it might go on.", "rev-vdW-DF2": 448.0, "r²SCAN+rVV10": 498.0, "optB88-vdW": 448.0}, {"member": "RuCp2", "note": "None up to 923 K in rev-vdW-DF2, r²SCAN+rVV10, optB88-vdW and RPBE. The precursor's carbon has no sink in the model's main runs, so any that stays shuts the face, and limits the growth by assumption. A lack of deposition by the precursor alone, or a window's upper end, is therefore no sign that it's stable. In the other limit, if its carbon can also become graphite with no barrier, which may be too easy, the precursor alone first goes on depositing at 250 °C in rev-vdW-DF2. Only bare C atoms and chains become graphite, so any other fragments can jam the face, and delay that by over 100 K."}, {"member": "RuF5", "note": "None up to 923 K in rev-vdW-DF2, r²SCAN+rVV10, optB88-vdW and RPBE. The cycles already deposit from 573 K in RPBE (solid C), and only the favouring of that solid keeps this from counting. How much of it would form wasn't calculated. AlF or AlF3 leaves as fast as its vapour pressure in the model allows at 375 to 500 °C in rev-vdW-DF2; 425 and 500 to 650 °C in r²SCAN+rVV10; 250 and 400 to 550 °C in optB88-vdW; 150 to 200 °C in RPBE. That rate is an upper bound, and the pressure can be several powers of ten off, so any etching, onset or end of growth there is unsure. At 350 °C in rev-vdW-DF2; 400 °C in optB88-vdW; 150 °C in RPBE the cycles don't settle, but swing, and their mean is given. Such swings need the model's uniform layer, and may not be real. In rev-vdW-DF2 at 375 to 400 °C a dose converts or removes nearly all of the main solid in the one layer within reach, so with a deeper reach it might go on."}, {"member": "RuH2(PF3)4", "note": "None up to 923 K in rev-vdW-DF2, r²SCAN+rVV10, optB88-vdW and RPBE. Any metal from the precursor by itself grows at this compound face's rates, though it would soon cover the face, so such growth may be false."}, {"member": "RuO4", "note": "None up to 923 K in rev-vdW-DF2, r²SCAN+rVV10, optB88-vdW and RPBE. RuO3 leaves as fast as its vapour pressure in the model allows at 425 to 450 °C in rev-vdW-DF2; 625 to 650 °C in r²SCAN+rVV10; 450 to 475 and 525 °C in optB88-vdW. That rate is an upper bound, and the pressure can be several powers of ten off, so any etching, onset or end of growth there is unsure. Near or below the simulated amounts of O*, DFT's layers rebuild the face or react, so their saturation is unsure, and a real face may go on reacting."}, {"member": "[RuCl2(CO)3]2", "note": "None up to 923 K in r²SCAN+rVV10 and RPBE. With shared crowding, none. The cycles already deposit from 373 K in rev-vdW-DF2 (solid C), 423 K in r²SCAN+rVV10 (solid C) and 598 K in RPBE (solid C), and only the favouring of that solid keeps this from counting. How much of it would form wasn't calculated. Any metal from the precursor by itself grows at this compound face's rates, though it would soon cover the face, so such growth may be false. The precursor's carbon has no sink in the model's main runs, so any that stays shuts the face, and limits the growth by assumption. A lack of deposition by the precursor alone, or a window's upper end, is therefore no sign that it's stable. In the other limit, if its carbon can also become graphite with no barrier, which may be too easy, the precursor alone first goes on depositing at 300 °C in rev-vdW-DF2. Only bare C atoms and chains become graphite, so any other fragments can jam the face, and delay that by over 100 K. RuCl3 (which is assumed to be as volatile as RuI3) leaves as fast as its vapour pressure in the model allows at 425 to 525 °C in rev-vdW-DF2; 375 to 625 °C in r²SCAN+rVV10; 425 to 500 °C in optB88-vdW. That rate is an upper bound, and the pressure can be several powers of ten off, so any etching, onset or end of growth there is unsure. At 150 °C in rev-vdW-DF2; 225 °C in r²SCAN+rVV10; 325 °C in RPBE the cycles don't settle, but swing, and their mean is given. Such swings need the model's uniform layer, and may not be real. In rev-vdW-DF2 at 175 to 400 °C a dose converts or removes nearly all of the main solid in the one layer within reach, so with a deeper reach it might go on.", "rev-vdW-DF2": 473.0, "optB88-vdW": 448.0}], "agreement": {"margin": 25.0, "all methods": {"on_each_member's_sign": {"agree": 2, "disagree": 0}, "on_each_pair's_order": {"agree": 0, "disagree": 0, "too_close_to_tell": 1}}, "optB88-vdW against rev-vdW-DF2": {"on_each_member's_sign": {"agree": 2, "disagree": 0}, "on_each_pair's_order": {"agree": 0, "disagree": 0, "too_close_to_tell": 1}, "mean_difference": -12.5, "mean_absolute_difference_as_percent_of_the_mean_size": 2.7, "mean_absolute_difference_in_changes_between_members_as_percent_of_their_mean_size": null}}}, {"quantity": "the lowest temperature at which the precursor by itself goes on depositing its metal, or a carbide, nitride, oxide or phosphide of it, in K", "methods_and_checks": ["Our own mean-field simulations of thermal ALD on one face of the film, every 25 °C from 50 to 650 °C, with rate constants from plane-wave DFT: rev-vdW-DF2's structures and vibrations, and each functional's single points. Doses are 10 Pa of the precursor for 2 s and 100 Pa of each co-reactant for 10 s. optB88-vdW is close kin to rev-vdW-DF2, and RPBE has no dispersion, which can give a molecule a false barrier to landing. The model has only the film's own surface and buries free carbon only where a quantity says so, so it can miss the decomposition that ends a real window. It assumes that by-products never return, so that an uphill cycle can run, that a dose of Si or B limits itself, and that just one layer of a compound film can react in a cycle, and mixes freely. It also assumes that H and a co-reactant's own species don't crowd the precursor's, though in DFT's layers they do. Many windows rest on that, so a note gives rev-vdW-DF2's value with shared crowding where it differs. Each cycle has its own list of steps, whose choice can change a carbon-bearing precursor's growth hundreds of times, and decide whether there is any. A full layer can jam, since a step's products need their whole size in it, which can give a false lack of growth. Growth can be very sensitive to those sizes: making one residue 7% smaller cut one cycle's a hundredfold, and giving fragments that differ only in H their own sizes, in place of one, moved some onsets by over 200 K, in several functionals alike. Growth counts as the film's where it's near its composition, the precursor doesn't go on depositing with its residues, and no one foreign solid stays favoured, with over one atom a nm² of its foreign elements on the face, through all the doses (in unlimited growth, the precursor's) of the last cycle, or of most of the last ones where they swing. One usually is after some dose, so a real film may be impure. Growth doesn't count as self-limited where a longer dose of the precursor, or of a co-reactant with Al or Zn, was found to raise the deposit steeply, to several layers. All four functionals put every checked deposition from a halide, a carbonyl or RuO4 too far uphill, by about half of its enthalpy's mean size, so a lack of growth, or etching, may be false even where they agree. This model missed our pass mark against published processes (70% of each outcome right, and temperatures within 50 K, better than guessing their median and 75% in order). So did an earlier version, whose cases guided its changes. It ran at its own doses, on flat faces, and is fitted to no case, but wasn't built blind to any. Growth counted, self-limited or not, at any temperature that the paper tried, unless one foreign solid stayed favoured. The figures are rev-vdW-DF2's. Its new cases are too few for a pass. Of 6 processes that grew the metal, it grew it in 3, but all of those are just old cases with one more dose. In 6 that grew an oxide or a nitride, it grew no metal, but nothing else either. For 7 precursors, its temperatures of decomposition were a mean 219 K from the published ones (42% of the absolute temperature; +162 K with its sign), or 120 K (23%; +40 K) if their carbon can become graphite, against 85 K for guessing their median. Many of the published ones are only upper bounds, and one is disputed. On the old cases, which are no test of the changes, it grew the metal in 19 of the 24 that did (RPBE in 4, and rev-vdW-DF2 in 2 if every adsorbate crowds every other), and wrongly in 3 of the 11 that didn't. It was off by 78 K (16%; +58 K) in 18 lowest reported temperatures of growth, against 47 K for guessing, and by 267 K (50%; +255 K) in 8 of decomposition, or 126 K (24%; +37 K) with graphite, against 86 K. Temperatures outside 50 to 650 °C count as those ends, and without graphite 9 of the 15 precursors didn't decompose below 650 °C. Most of the processes that grew the metal burn the ligands of Ru, Rh or Ir, and none confirms the model's growth from a chloride, or of a silicide or an aluminide. The model also missed our pass mark on published processes for Co, Cu, Ni, Pt, W and four nitrides, with no silicide or aluminide among them. They were listed beforehand, but the model was then changed after runs on closely related cycles, and a few weren't calculated. In rev-vdW-DF2 it grew the metal in 13 of 15 that did (7 if every adsorbate crowds every other, and 4 in RPBE), though two of those were only a Cu precursor's own decomposition. The count stayed at 13 until more of nitrogen's steps were added, which made it 14, but that came after these results had been seen, so the gain is no test. It grew the metal in just 2 of 12 more that had been set aside as poorer tests. It grew a conducting nitride in 2 of 10 that did, and only from 450 °C. Of 28 that gave an oxide, another nitride or nothing, it wrongly grew the conductor in 11 (4 with that crowding), and nothing in 14. With O₂ or O₃ as the only co-reactant, all 12 processes of Co, Cu, Ni and W really gave oxides, but it gave the metal in 7. It was off by a mean 122 K (23% of the absolute temperature; +89 K with its sign) in 11 lowest reported temperatures of growth, most of all on the nitrides, against 79 K for guessing their median. In 11 temperatures of decomposition, many only bounds and none on Cu or Ni, it was off by 264 K (51%; +264 K), or 135 K (26%; +84 K) with graphite, against 66 K. Those figures count as 650 °C the 2 that didn't grow below that, and the 7 that didn't decompose (1 with graphite)."], "members": [{"member": "Ru(C6H6)(chd)", "note": "No temperature can be given in rev-vdW-DF2, r²SCAN+rVV10, optB88-vdW and RPBE. The precursor's carbon has no sink in the model's main runs, so any that stays shuts the face, and limits the growth by assumption. A lack of deposition by the precursor alone, or a window's upper end, is therefore no sign that it's stable. In the other limit, if its carbon can also become graphite with no barrier, which may be too easy, the precursor alone first goes on depositing at 250 °C in rev-vdW-DF2. Only bare C atoms and chains become graphite, so any other fragments can jam the face, and delay that by over 100 K."}, {"member": "Ru(CO)5", "note": "Perhaps lower in RPBE. Any metal from the precursor by itself grows at this compound face's rates, though it would soon cover the face, so such growth may be false. The precursor's carbon has no sink in the model's main runs, so any that stays shuts the face, and limits the growth by assumption. A lack of deposition by the precursor alone, or a window's upper end, is therefore no sign that it's stable. In the other limit, if its carbon can also become graphite with no barrier, which may be too easy, the precursor alone first goes on depositing at 125 °C in rev-vdW-DF2. Only bare C atoms and chains become graphite, so any other fragments can jam the face, and delay that by over 100 K.", "rev-vdW-DF2": 398.0, "r²SCAN+rVV10": 423.0, "optB88-vdW": 373.0, "RPBE": 323.0}, {"member": "Ru(EtCp)2", "note": "No temperature can be given in rev-vdW-DF2, r²SCAN+rVV10, optB88-vdW and RPBE. The precursor's carbon has no sink in the model's main runs, so any that stays shuts the face, and limits the growth by assumption. A lack of deposition by the precursor alone, or a window's upper end, is therefore no sign that it's stable. In the other limit, if its carbon can also become graphite with no barrier, which may be too easy, the precursor alone first goes on depositing at 225 °C in rev-vdW-DF2. Only bare C atoms and chains become graphite, so any other fragments can jam the face, and delay that by over 100 K."}, {"member": "Ru(Me-amd)2(CO)2", "note": "No temperature can be given in rev-vdW-DF2, r²SCAN+rVV10, optB88-vdW and RPBE. As the precursor lands, a ligand already lets go of much of its hold on the metal, so its binding includes that, and its first barriers aren't those of the whole molecule. Whether a search finds such a form is partly chance, and can make similar precursors' binding differ by over 2 eV. The precursor's carbon has no sink in the model's main runs, so any that stays shuts the face, and limits the growth by assumption. A lack of deposition by the precursor alone, or a window's upper end, is therefore no sign that it's stable. In the other limit, if its carbon can also become graphite with no barrier, which may be too easy, the precursor alone first goes on depositing at 200 °C in rev-vdW-DF2. Only bare C atoms and chains become graphite, so any other fragments can jam the face, and delay that by over 100 K."}, {"member": "Ru(acac)2(CO)2", "note": "No temperature can be given in rev-vdW-DF2, r²SCAN+rVV10, optB88-vdW and RPBE. The precursor's carbon has no sink in the model's main runs, so any that stays shuts the face, and limits the growth by assumption. A lack of deposition by the precursor alone, or a window's upper end, is therefore no sign that it's stable. In the other limit, if its carbon can also become graphite with no barrier, which may be too easy, the precursor alone first goes on depositing at 450 °C in rev-vdW-DF2. Only bare C atoms and chains become graphite, so any other fragments can jam the face, and delay that by over 100 K."}, {"member": "Ru(acac)3", "note": "No temperature can be given in rev-vdW-DF2, r²SCAN+rVV10, optB88-vdW and RPBE. As the precursor lands, a ligand already lets go of much of its hold on the metal, so its binding includes that, and its first barriers aren't those of the whole molecule. Whether a search finds such a form is partly chance, and can make similar precursors' binding differ by over 2 eV. The precursor's carbon has no sink in the model's main runs, so any that stays shuts the face, and limits the growth by assumption. A lack of deposition by the precursor alone, or a window's upper end, is therefore no sign that it's stable. In the other limit, if its carbon can also become graphite with no barrier, which may be too easy, the precursor alone first goes on depositing at 500 °C in rev-vdW-DF2. Only bare C atoms and chains become graphite, so any other fragments can jam the face, and delay that by over 100 K."}, {"member": "Ru(chd)(CO)3", "note": "Any metal from the precursor by itself grows at this compound face's rates, though it would soon cover the face, so such growth may be false. The precursor's carbon has no sink in the model's main runs, so any that stays shuts the face, and limits the growth by assumption. A lack of deposition by the precursor alone, or a window's upper end, is therefore no sign that it's stable. In the other limit, if its carbon can also become graphite with no barrier, which may be too easy, the precursor alone first goes on depositing at 175 °C in rev-vdW-DF2. Only bare C atoms and chains become graphite, so any other fragments can jam the face, and delay that by over 100 K.", "rev-vdW-DF2": 473.0, "r²SCAN+rVV10": 498.0, "optB88-vdW": 423.0, "RPBE": 448.0}, {"member": "Ru(dmbd)(CO)3", "note": "No temperature can be given in rev-vdW-DF2, r²SCAN+rVV10, optB88-vdW and RPBE. The precursor's carbon has no sink in the model's main runs, so any that stays shuts the face, and limits the growth by assumption. A lack of deposition by the precursor alone, or a window's upper end, is therefore no sign that it's stable. In the other limit, if its carbon can also become graphite with no barrier, which may be too easy, the precursor alone first goes on depositing at 175 °C in rev-vdW-DF2. Only bare C atoms and chains become graphite, so any other fragments can jam the face, and delay that by over 100 K."}, {"member": "Ru(tmm)(CO)3", "note": "No temperature can be given in rev-vdW-DF2, r²SCAN+rVV10, optB88-vdW and RPBE. The precursor's carbon has no sink in the model's main runs, so any that stays shuts the face, and limits the growth by assumption. A lack of deposition by the precursor alone, or a window's upper end, is therefore no sign that it's stable. In the other limit, if its carbon can also become graphite with no barrier, which may be too easy, the precursor alone first goes on depositing at 150 °C in rev-vdW-DF2. Only bare C atoms and chains become graphite, so any other fragments can jam the face, and delay that by over 100 K."}, {"member": "Ru3(CO)12", "note": "Perhaps lower in RPBE. Any metal from the precursor by itself grows at this compound face's rates, though it would soon cover the face, so such growth may be false. The precursor's carbon has no sink in the model's main runs, so any that stays shuts the face, and limits the growth by assumption. A lack of deposition by the precursor alone, or a window's upper end, is therefore no sign that it's stable. In the other limit, if its carbon can also become graphite with no barrier, which may be too easy, the precursor alone first goes on depositing at 150 °C in rev-vdW-DF2. Only bare C atoms and chains become graphite, so any other fragments can jam the face, and delay that by over 100 K.", "rev-vdW-DF2": 423.0, "r²SCAN+rVV10": 473.0, "optB88-vdW": 398.0, "RPBE": 323.0}, {"member": "RuCl4", "note": "Any metal from the precursor by itself grows at this compound face's rates, though it would soon cover the face, so such growth may be false. RuCl3 (which is assumed to be as volatile as RuI3) leaves as fast as its vapour pressure in the model allows at 400 to 600 °C in rev-vdW-DF2; 350 to 600 °C in r²SCAN+rVV10; 425 to 650 °C in optB88-vdW. That rate is an upper bound, and the pressure can be several powers of ten off, so any etching, onset or end of growth there is unsure. Each functional takes free RuCl4 at its own lowest spin, with 0 unpaired electrons in rev-vdW-DF2, but 4 in r²SCAN+rVV10. On the face they all began from rev-vdW-DF2's spin, so one that favours another may bind it too weakly, by up to several tenths of an eV.", "rev-vdW-DF2": 523.0, "r²SCAN+rVV10": 598.0, "optB88-vdW": 523.0, "RPBE": 698.0}, {"member": "RuCp2", "note": "No temperature can be given in rev-vdW-DF2, r²SCAN+rVV10, optB88-vdW and RPBE. The precursor's carbon has no sink in the model's main runs, so any that stays shuts the face, and limits the growth by assumption. A lack of deposition by the precursor alone, or a window's upper end, is therefore no sign that it's stable. In the other limit, if its carbon can also become graphite with no barrier, which may be too easy, the precursor alone first goes on depositing at 250 °C in rev-vdW-DF2. Only bare C atoms and chains become graphite, so any other fragments can jam the face, and delay that by over 100 K."}, {"member": "RuF5", "note": "None up to 923 K in rev-vdW-DF2, r²SCAN+rVV10, optB88-vdW and RPBE. AlF or AlF3 leaves as fast as its vapour pressure in the model allows at 375 °C in rev-vdW-DF2; 425 and 500 °C in r²SCAN+rVV10; 425 °C in optB88-vdW; 150 °C in RPBE. That rate is an upper bound, and the pressure can be several powers of ten off, so any etching, onset or end of growth there is unsure."}, {"member": "RuH2(PF3)4", "note": "None up to 923 K in RPBE. With shared crowding, 623 K. Any metal from the precursor by itself grows at this compound face's rates, though it would soon cover the face, so such growth may be false.", "rev-vdW-DF2": 398.0, "r²SCAN+rVV10": 448.0, "optB88-vdW": 373.0}, {"member": "RuO4", "note": "None up to 923 K in rev-vdW-DF2, r²SCAN+rVV10, optB88-vdW and RPBE. RuO3 leaves as fast as its vapour pressure in the model allows at 425 to 450 °C in rev-vdW-DF2; 625 to 650 °C in r²SCAN+rVV10; 450 to 475 and 525 °C in optB88-vdW. That rate is an upper bound, and the pressure can be several powers of ten off, so any etching, onset or end of growth there is unsure. Near or below the simulated amounts of O*, DFT's layers rebuild the face or react, so their saturation is unsure, and a real face may go on reacting."}, {"member": "[RuCl2(CO)3]2", "note": "Any metal from the precursor by itself grows at this compound face's rates, though it would soon cover the face, so such growth may be false. The precursor's carbon has no sink in the model's main runs, so any that stays shuts the face, and limits the growth by assumption. A lack of deposition by the precursor alone, or a window's upper end, is therefore no sign that it's stable. In the other limit, if its carbon can also become graphite with no barrier, which may be too easy, the precursor alone first goes on depositing at 300 °C in rev-vdW-DF2. Only bare C atoms and chains become graphite, so any other fragments can jam the face, and delay that by over 100 K. RuCl3 (which is assumed to be as volatile as RuI3) leaves as fast as its vapour pressure in the model allows at 425 to 525 °C in rev-vdW-DF2; 375 to 625 °C in r²SCAN+rVV10; 425 to 500 °C in optB88-vdW. That rate is an upper bound, and the pressure can be several powers of ten off, so any etching, onset or end of growth there is unsure.", "rev-vdW-DF2": 573.0, "r²SCAN+rVV10": 648.0, "optB88-vdW": 598.0, "RPBE": 523.0}], "agreement": {"margin": 25.0, "all methods but RPBE": {"on_each_member's_sign": {"agree": 6, "disagree": 0}, "on_each_pair's_order": {"agree": 11, "disagree": 0, "too_close_to_tell": 4}}, "all methods": {"on_each_member's_sign": {"agree": 6, "disagree": 0}, "on_each_pair's_order": {"agree": 10, "disagree": 1, "too_close_to_tell": 4}}, "r²SCAN+rVV10 against rev-vdW-DF2": {"on_each_member's_sign": {"agree": 6, "disagree": 0}, "on_each_pair's_order": {"agree": 11, "disagree": 0, "too_close_to_tell": 4}, "mean_difference": 50.0, "mean_absolute_difference_as_percent_of_the_mean_size": 10.8, "mean_absolute_difference_in_changes_between_members_as_percent_of_their_mean_size": 30.8}, "optB88-vdW against rev-vdW-DF2": {"on_each_member's_sign": {"agree": 6, "disagree": 0}, "on_each_pair's_order": {"agree": 11, "disagree": 0, "too_close_to_tell": 4}, "mean_difference": -16.7, "mean_absolute_difference_as_percent_of_the_mean_size": 5.4, "mean_absolute_difference_in_changes_between_members_as_percent_of_their_mean_size": 34.6}, "RPBE against rev-vdW-DF2": {"on_each_member's_sign": {"agree": 5, "disagree": 0}, "on_each_pair's_order": {"agree": 8, "disagree": 1, "too_close_to_tell": 1}, "mean_difference": -15.0, "mean_absolute_difference_as_percent_of_the_mean_size": 17.8, "mean_absolute_difference_in_changes_between_members_as_percent_of_their_mean_size": 133.3}}}, {"quantity": "the lowest temperature at which one dose of the precursor by itself leaves a C atom a nm² in broken ligands, in K", "methods_and_checks": ["Our own mean-field simulations of thermal ALD on one face of the film, every 25 °C from 50 to 650 °C, with rate constants from plane-wave DFT: rev-vdW-DF2's structures and vibrations, and each functional's single points. Doses are 10 Pa of the precursor for 2 s and 100 Pa of each co-reactant for 10 s. optB88-vdW is close kin to rev-vdW-DF2, and RPBE has no dispersion, which can give a molecule a false barrier to landing. The model has only the film's own surface and buries free carbon only where a quantity says so, so it can miss the decomposition that ends a real window. It assumes that by-products never return, so that an uphill cycle can run, that a dose of Si or B limits itself, and that just one layer of a compound film can react in a cycle, and mixes freely. It also assumes that H and a co-reactant's own species don't crowd the precursor's, though in DFT's layers they do. Many windows rest on that, so a note gives rev-vdW-DF2's value with shared crowding where it differs. Each cycle has its own list of steps, whose choice can change a carbon-bearing precursor's growth hundreds of times, and decide whether there is any. A full layer can jam, since a step's products need their whole size in it, which can give a false lack of growth. Growth can be very sensitive to those sizes: making one residue 7% smaller cut one cycle's a hundredfold, and giving fragments that differ only in H their own sizes, in place of one, moved some onsets by over 200 K, in several functionals alike. Growth counts as the film's where it's near its composition, the precursor doesn't go on depositing with its residues, and no one foreign solid stays favoured, with over one atom a nm² of its foreign elements on the face, through all the doses (in unlimited growth, the precursor's) of the last cycle, or of most of the last ones where they swing. One usually is after some dose, so a real film may be impure. Growth doesn't count as self-limited where a longer dose of the precursor, or of a co-reactant with Al or Zn, was found to raise the deposit steeply, to several layers. All four functionals put every checked deposition from a halide, a carbonyl or RuO4 too far uphill, by about half of its enthalpy's mean size, so a lack of growth, or etching, may be false even where they agree. This model missed our pass mark against published processes (70% of each outcome right, and temperatures within 50 K, better than guessing their median and 75% in order). So did an earlier version, whose cases guided its changes. It ran at its own doses, on flat faces, and is fitted to no case, but wasn't built blind to any. Growth counted, self-limited or not, at any temperature that the paper tried, unless one foreign solid stayed favoured. The figures are rev-vdW-DF2's. Its new cases are too few for a pass. Of 6 processes that grew the metal, it grew it in 3, but all of those are just old cases with one more dose. In 6 that grew an oxide or a nitride, it grew no metal, but nothing else either. For 7 precursors, its temperatures of decomposition were a mean 219 K from the published ones (42% of the absolute temperature; +162 K with its sign), or 120 K (23%; +40 K) if their carbon can become graphite, against 85 K for guessing their median. Many of the published ones are only upper bounds, and one is disputed. On the old cases, which are no test of the changes, it grew the metal in 19 of the 24 that did (RPBE in 4, and rev-vdW-DF2 in 2 if every adsorbate crowds every other), and wrongly in 3 of the 11 that didn't. It was off by 78 K (16%; +58 K) in 18 lowest reported temperatures of growth, against 47 K for guessing, and by 267 K (50%; +255 K) in 8 of decomposition, or 126 K (24%; +37 K) with graphite, against 86 K. Temperatures outside 50 to 650 °C count as those ends, and without graphite 9 of the 15 precursors didn't decompose below 650 °C. Most of the processes that grew the metal burn the ligands of Ru, Rh or Ir, and none confirms the model's growth from a chloride, or of a silicide or an aluminide. The model also missed our pass mark on published processes for Co, Cu, Ni, Pt, W and four nitrides, with no silicide or aluminide among them. They were listed beforehand, but the model was then changed after runs on closely related cycles, and a few weren't calculated. In rev-vdW-DF2 it grew the metal in 13 of 15 that did (7 if every adsorbate crowds every other, and 4 in RPBE), though two of those were only a Cu precursor's own decomposition. The count stayed at 13 until more of nitrogen's steps were added, which made it 14, but that came after these results had been seen, so the gain is no test. It grew the metal in just 2 of 12 more that had been set aside as poorer tests. It grew a conducting nitride in 2 of 10 that did, and only from 450 °C. Of 28 that gave an oxide, another nitride or nothing, it wrongly grew the conductor in 11 (4 with that crowding), and nothing in 14. With O₂ or O₃ as the only co-reactant, all 12 processes of Co, Cu, Ni and W really gave oxides, but it gave the metal in 7. It was off by a mean 122 K (23% of the absolute temperature; +89 K with its sign) in 11 lowest reported temperatures of growth, most of all on the nitrides, against 79 K for guessing their median. In 11 temperatures of decomposition, many only bounds and none on Cu or Ni, it was off by 264 K (51%; +264 K), or 135 K (26%; +84 K) with graphite, against 66 K. Those figures count as 650 °C the 2 that didn't grow below that, and the 7 that didn't decompose (1 with graphite)."], "members": [{"member": "Ru(C6H6)(chd)", "note": "None up to 923 K in RPBE. Perhaps lower in rev-vdW-DF2, r²SCAN+rVV10 and optB88-vdW. The precursor's carbon has no sink in the model's main runs, so any that stays shuts the face, and limits the growth by assumption. A lack of deposition by the precursor alone, or a window's upper end, is therefore no sign that it's stable. In the other limit, if its carbon can also become graphite with no barrier, which may be too easy, the precursor alone first goes on depositing at 250 °C in rev-vdW-DF2. Only bare C atoms and chains become graphite, so any other fragments can jam the face, and delay that by over 100 K.", "rev-vdW-DF2": 323.0, "r²SCAN+rVV10": 323.0, "optB88-vdW": 323.0}, {"member": "Ru(CO)5", "note": "Any metal from the precursor by itself grows at this compound face's rates, though it would soon cover the face, so such growth may be false. The precursor's carbon has no sink in the model's main runs, so any that stays shuts the face, and limits the growth by assumption. A lack of deposition by the precursor alone, or a window's upper end, is therefore no sign that it's stable. In the other limit, if its carbon can also become graphite with no barrier, which may be too easy, the precursor alone first goes on depositing at 125 °C in rev-vdW-DF2. Only bare C atoms and chains become graphite, so any other fragments can jam the face, and delay that by over 100 K.", "rev-vdW-DF2": 673.0, "r²SCAN+rVV10": 698.0, "optB88-vdW": 673.0, "RPBE": 848.0}, {"member": "Ru(EtCp)2", "note": "None up to 923 K in RPBE. Perhaps lower in rev-vdW-DF2, r²SCAN+rVV10 and optB88-vdW. The precursor's carbon has no sink in the model's main runs, so any that stays shuts the face, and limits the growth by assumption. A lack of deposition by the precursor alone, or a window's upper end, is therefore no sign that it's stable. In the other limit, if its carbon can also become graphite with no barrier, which may be too easy, the precursor alone first goes on depositing at 225 °C in rev-vdW-DF2. Only bare C atoms and chains become graphite, so any other fragments can jam the face, and delay that by over 100 K.", "rev-vdW-DF2": 323.0, "r²SCAN+rVV10": 323.0, "optB88-vdW": 323.0}, {"member": "Ru(Me-amd)2(CO)2", "note": "Perhaps lower in rev-vdW-DF2, r²SCAN+rVV10, optB88-vdW and RPBE. As the precursor lands, a ligand already lets go of much of its hold on the metal, so its binding includes that, and its first barriers aren't those of the whole molecule. Whether a search finds such a form is partly chance, and can make similar precursors' binding differ by over 2 eV. The precursor's carbon has no sink in the model's main runs, so any that stays shuts the face, and limits the growth by assumption. A lack of deposition by the precursor alone, or a window's upper end, is therefore no sign that it's stable. In the other limit, if its carbon can also become graphite with no barrier, which may be too easy, the precursor alone first goes on depositing at 200 °C in rev-vdW-DF2. Only bare C atoms and chains become graphite, so any other fragments can jam the face, and delay that by over 100 K.", "rev-vdW-DF2": 323.0, "r²SCAN+rVV10": 323.0, "optB88-vdW": 323.0, "RPBE": 323.0}, {"member": "Ru(acac)2(CO)2", "note": "None up to 923 K in RPBE. Perhaps lower in rev-vdW-DF2, r²SCAN+rVV10 and optB88-vdW. The precursor's carbon has no sink in the model's main runs, so any that stays shuts the face, and limits the growth by assumption. A lack of deposition by the precursor alone, or a window's upper end, is therefore no sign that it's stable. In the other limit, if its carbon can also become graphite with no barrier, which may be too easy, the precursor alone first goes on depositing at 450 °C in rev-vdW-DF2. Only bare C atoms and chains become graphite, so any other fragments can jam the face, and delay that by over 100 K.", "rev-vdW-DF2": 323.0, "r²SCAN+rVV10": 323.0, "optB88-vdW": 323.0}, {"member": "Ru(acac)3", "note": "None up to 923 K in RPBE. Perhaps lower in rev-vdW-DF2, r²SCAN+rVV10 and optB88-vdW. As the precursor lands, a ligand already lets go of much of its hold on the metal, so its binding includes that, and its first barriers aren't those of the whole molecule. Whether a search finds such a form is partly chance, and can make similar precursors' binding differ by over 2 eV. The precursor's carbon has no sink in the model's main runs, so any that stays shuts the face, and limits the growth by assumption. A lack of deposition by the precursor alone, or a window's upper end, is therefore no sign that it's stable. In the other limit, if its carbon can also become graphite with no barrier, which may be too easy, the precursor alone first goes on depositing at 500 °C in rev-vdW-DF2. Only bare C atoms and chains become graphite, so any other fragments can jam the face, and delay that by over 100 K.", "rev-vdW-DF2": 323.0, "r²SCAN+rVV10": 323.0, "optB88-vdW": 323.0}, {"member": "Ru(chd)(CO)3", "note": "Perhaps lower in rev-vdW-DF2 and optB88-vdW. Any metal from the precursor by itself grows at this compound face's rates, though it would soon cover the face, so such growth may be false. The precursor's carbon has no sink in the model's main runs, so any that stays shuts the face, and limits the growth by assumption. A lack of deposition by the precursor alone, or a window's upper end, is therefore no sign that it's stable. In the other limit, if its carbon can also become graphite with no barrier, which may be too easy, the precursor alone first goes on depositing at 175 °C in rev-vdW-DF2. Only bare C atoms and chains become graphite, so any other fragments can jam the face, and delay that by over 100 K.", "rev-vdW-DF2": 323.0, "r²SCAN+rVV10": 348.0, "optB88-vdW": 323.0, "RPBE": 348.0}, {"member": "Ru(dmbd)(CO)3", "note": "The precursor's carbon has no sink in the model's main runs, so any that stays shuts the face, and limits the growth by assumption. A lack of deposition by the precursor alone, or a window's upper end, is therefore no sign that it's stable. In the other limit, if its carbon can also become graphite with no barrier, which may be too easy, the precursor alone first goes on depositing at 175 °C in rev-vdW-DF2. Only bare C atoms and chains become graphite, so any other fragments can jam the face, and delay that by over 100 K.", "rev-vdW-DF2": 423.0, "r²SCAN+rVV10": 423.0, "optB88-vdW": 448.0, "RPBE": 398.0}, {"member": "Ru(tmm)(CO)3", "note": "Perhaps lower in rev-vdW-DF2, r²SCAN+rVV10, optB88-vdW and RPBE. The precursor's carbon has no sink in the model's main runs, so any that stays shuts the face, and limits the growth by assumption. A lack of deposition by the precursor alone, or a window's upper end, is therefore no sign that it's stable. In the other limit, if its carbon can also become graphite with no barrier, which may be too easy, the precursor alone first goes on depositing at 150 °C in rev-vdW-DF2. Only bare C atoms and chains become graphite, so any other fragments can jam the face, and delay that by over 100 K.", "rev-vdW-DF2": 323.0, "r²SCAN+rVV10": 323.0, "optB88-vdW": 323.0, "RPBE": 323.0}, {"member": "Ru3(CO)12", "note": "Any metal from the precursor by itself grows at this compound face's rates, though it would soon cover the face, so such growth may be false. The precursor's carbon has no sink in the model's main runs, so any that stays shuts the face, and limits the growth by assumption. A lack of deposition by the precursor alone, or a window's upper end, is therefore no sign that it's stable. In the other limit, if its carbon can also become graphite with no barrier, which may be too easy, the precursor alone first goes on depositing at 150 °C in rev-vdW-DF2. Only bare C atoms and chains become graphite, so any other fragments can jam the face, and delay that by over 100 K.", "rev-vdW-DF2": 673.0, "r²SCAN+rVV10": 698.0, "optB88-vdW": 673.0, "RPBE": 848.0}, {"member": "RuCp2", "note": "None up to 923 K in RPBE. Perhaps lower in rev-vdW-DF2, r²SCAN+rVV10 and optB88-vdW. The precursor's carbon has no sink in the model's main runs, so any that stays shuts the face, and limits the growth by assumption. A lack of deposition by the precursor alone, or a window's upper end, is therefore no sign that it's stable. In the other limit, if its carbon can also become graphite with no barrier, which may be too easy, the precursor alone first goes on depositing at 250 °C in rev-vdW-DF2. Only bare C atoms and chains become graphite, so any other fragments can jam the face, and delay that by over 100 K.", "rev-vdW-DF2": 323.0, "r²SCAN+rVV10": 323.0, "optB88-vdW": 323.0}, {"member": "[RuCl2(CO)3]2", "note": "None up to 923 K in rev-vdW-DF2, r²SCAN+rVV10, optB88-vdW and RPBE. Any metal from the precursor by itself grows at this compound face's rates, though it would soon cover the face, so such growth may be false. The precursor's carbon has no sink in the model's main runs, so any that stays shuts the face, and limits the growth by assumption. A lack of deposition by the precursor alone, or a window's upper end, is therefore no sign that it's stable. In the other limit, if its carbon can also become graphite with no barrier, which may be too easy, the precursor alone first goes on depositing at 300 °C in rev-vdW-DF2. Only bare C atoms and chains become graphite, so any other fragments can jam the face, and delay that by over 100 K. RuCl3 (which is assumed to be as volatile as RuI3) leaves as fast as its vapour pressure in the model allows at 425 to 525 °C in rev-vdW-DF2; 375 to 625 °C in r²SCAN+rVV10; 425 to 500 °C in optB88-vdW. That rate is an upper bound, and the pressure can be several powers of ten off, so any etching, onset or end of growth there is unsure."}], "agreement": {"margin": 25.0, "all methods but RPBE": {"on_each_member's_sign": {"agree": 11, "disagree": 0}, "on_each_pair's_order": {"agree": 26, "disagree": 0, "too_close_to_tell": 29}}, "all methods": {"on_each_member's_sign": {"agree": 11, "disagree": 0}, "on_each_pair's_order": {"agree": 26, "disagree": 0, "too_close_to_tell": 29}}, "r²SCAN+rVV10 against rev-vdW-DF2": {"on_each_member's_sign": {"agree": 11, "disagree": 0}, "on_each_pair's_order": {"agree": 26, "disagree": 0, "too_close_to_tell": 29}, "mean_difference": 6.82, "mean_absolute_difference_as_percent_of_the_mean_size": 1.7, "mean_absolute_difference_in_changes_between_members_as_percent_of_their_mean_size": 8.7}, "optB88-vdW against rev-vdW-DF2": {"on_each_member's_sign": {"agree": 11, "disagree": 0}, "on_each_pair's_order": {"agree": 26, "disagree": 0, "too_close_to_tell": 29}, "mean_difference": 2.27, "mean_absolute_difference_as_percent_of_the_mean_size": 0.6, "mean_absolute_difference_in_changes_between_members_as_percent_of_their_mean_size": 3.6}, "RPBE against rev-vdW-DF2": {"on_each_member's_sign": {"agree": 6, "disagree": 0}, "on_each_pair's_order": {"agree": 11, "disagree": 0, "too_close_to_tell": 4}, "mean_difference": 58.3, "mean_absolute_difference_as_percent_of_the_mean_size": 14.6, "mean_absolute_difference_in_changes_between_members_as_percent_of_their_mean_size": 53.4}}}, {"quantity": "the lowest temperature at which the precursor by itself goes on depositing if its carbon can also become graphite with no barrier, in K", "methods_and_checks": ["Our own mean-field simulations of thermal ALD on one face of the film, every 25 °C from 50 to 650 °C, with rate constants from plane-wave DFT: rev-vdW-DF2's structures and vibrations, and each functional's single points. Doses are 10 Pa of the precursor for 2 s and 100 Pa of each co-reactant for 10 s. optB88-vdW is close kin to rev-vdW-DF2, and RPBE has no dispersion, which can give a molecule a false barrier to landing. The model has only the film's own surface and buries free carbon only where a quantity says so, so it can miss the decomposition that ends a real window. It assumes that by-products never return, so that an uphill cycle can run, that a dose of Si or B limits itself, and that just one layer of a compound film can react in a cycle, and mixes freely. It also assumes that H and a co-reactant's own species don't crowd the precursor's, though in DFT's layers they do. Many windows rest on that, so a note gives rev-vdW-DF2's value with shared crowding where it differs. Each cycle has its own list of steps, whose choice can change a carbon-bearing precursor's growth hundreds of times, and decide whether there is any. A full layer can jam, since a step's products need their whole size in it, which can give a false lack of growth. Growth can be very sensitive to those sizes: making one residue 7% smaller cut one cycle's a hundredfold, and giving fragments that differ only in H their own sizes, in place of one, moved some onsets by over 200 K, in several functionals alike. Growth counts as the film's where it's near its composition, the precursor doesn't go on depositing with its residues, and no one foreign solid stays favoured, with over one atom a nm² of its foreign elements on the face, through all the doses (in unlimited growth, the precursor's) of the last cycle, or of most of the last ones where they swing. One usually is after some dose, so a real film may be impure. Growth doesn't count as self-limited where a longer dose of the precursor, or of a co-reactant with Al or Zn, was found to raise the deposit steeply, to several layers. All four functionals put every checked deposition from a halide, a carbonyl or RuO4 too far uphill, by about half of its enthalpy's mean size, so a lack of growth, or etching, may be false even where they agree. This model missed our pass mark against published processes (70% of each outcome right, and temperatures within 50 K, better than guessing their median and 75% in order). So did an earlier version, whose cases guided its changes. It ran at its own doses, on flat faces, and is fitted to no case, but wasn't built blind to any. Growth counted, self-limited or not, at any temperature that the paper tried, unless one foreign solid stayed favoured. The figures are rev-vdW-DF2's. Its new cases are too few for a pass. Of 6 processes that grew the metal, it grew it in 3, but all of those are just old cases with one more dose. In 6 that grew an oxide or a nitride, it grew no metal, but nothing else either. For 7 precursors, its temperatures of decomposition were a mean 219 K from the published ones (42% of the absolute temperature; +162 K with its sign), or 120 K (23%; +40 K) if their carbon can become graphite, against 85 K for guessing their median. Many of the published ones are only upper bounds, and one is disputed. On the old cases, which are no test of the changes, it grew the metal in 19 of the 24 that did (RPBE in 4, and rev-vdW-DF2 in 2 if every adsorbate crowds every other), and wrongly in 3 of the 11 that didn't. It was off by 78 K (16%; +58 K) in 18 lowest reported temperatures of growth, against 47 K for guessing, and by 267 K (50%; +255 K) in 8 of decomposition, or 126 K (24%; +37 K) with graphite, against 86 K. Temperatures outside 50 to 650 °C count as those ends, and without graphite 9 of the 15 precursors didn't decompose below 650 °C. Most of the processes that grew the metal burn the ligands of Ru, Rh or Ir, and none confirms the model's growth from a chloride, or of a silicide or an aluminide. The model also missed our pass mark on published processes for Co, Cu, Ni, Pt, W and four nitrides, with no silicide or aluminide among them. They were listed beforehand, but the model was then changed after runs on closely related cycles, and a few weren't calculated. In rev-vdW-DF2 it grew the metal in 13 of 15 that did (7 if every adsorbate crowds every other, and 4 in RPBE), though two of those were only a Cu precursor's own decomposition. The count stayed at 13 until more of nitrogen's steps were added, which made it 14, but that came after these results had been seen, so the gain is no test. It grew the metal in just 2 of 12 more that had been set aside as poorer tests. It grew a conducting nitride in 2 of 10 that did, and only from 450 °C. Of 28 that gave an oxide, another nitride or nothing, it wrongly grew the conductor in 11 (4 with that crowding), and nothing in 14. With O₂ or O₃ as the only co-reactant, all 12 processes of Co, Cu, Ni and W really gave oxides, but it gave the metal in 7. It was off by a mean 122 K (23% of the absolute temperature; +89 K with its sign) in 11 lowest reported temperatures of growth, most of all on the nitrides, against 79 K for guessing their median. In 11 temperatures of decomposition, many only bounds and none on Cu or Ni, it was off by 264 K (51%; +264 K), or 135 K (26%; +84 K) with graphite, against 66 K. Those figures count as 650 °C the 2 that didn't grow below that, and the 7 that didn't decompose (1 with graphite)."], "members": [{"member": "Ru(C6H6)(chd)", "note": "No temperature can be given in RPBE. With shared crowding, 598 K. The precursor's carbon has no sink in the model's main runs, so any that stays shuts the face, and limits the growth by assumption. A lack of deposition by the precursor alone, or a window's upper end, is therefore no sign that it's stable. In the other limit, if its carbon can also become graphite with no barrier, which may be too easy, the precursor alone first goes on depositing at 250 °C in rev-vdW-DF2. Only bare C atoms and chains become graphite, so any other fragments can jam the face, and delay that by over 100 K.", "rev-vdW-DF2": 523.0, "r²SCAN+rVV10": 473.0, "optB88-vdW": 573.0}, {"member": "Ru(CO)5", "note": "Perhaps lower in RPBE. Any metal from the precursor by itself grows at this compound face's rates, though it would soon cover the face, so such growth may be false. The precursor's carbon has no sink in the model's main runs, so any that stays shuts the face, and limits the growth by assumption. A lack of deposition by the precursor alone, or a window's upper end, is therefore no sign that it's stable. In the other limit, if its carbon can also become graphite with no barrier, which may be too easy, the precursor alone first goes on depositing at 125 °C in rev-vdW-DF2. Only bare C atoms and chains become graphite, so any other fragments can jam the face, and delay that by over 100 K.", "rev-vdW-DF2": 398.0, "r²SCAN+rVV10": 423.0, "optB88-vdW": 373.0, "RPBE": 323.0}, {"member": "Ru(EtCp)2", "note": "No temperature can be given in RPBE. The precursor's carbon has no sink in the model's main runs, so any that stays shuts the face, and limits the growth by assumption. A lack of deposition by the precursor alone, or a window's upper end, is therefore no sign that it's stable. In the other limit, if its carbon can also become graphite with no barrier, which may be too easy, the precursor alone first goes on depositing at 225 °C in rev-vdW-DF2. Only bare C atoms and chains become graphite, so any other fragments can jam the face, and delay that by over 100 K.", "rev-vdW-DF2": 498.0, "r²SCAN+rVV10": 573.0, "optB88-vdW": 498.0}, {"member": "Ru(Me-amd)2(CO)2", "note": "No temperature can be given in RPBE. As the precursor lands, a ligand already lets go of much of its hold on the metal, so its binding includes that, and its first barriers aren't those of the whole molecule. Whether a search finds such a form is partly chance, and can make similar precursors' binding differ by over 2 eV. The precursor's carbon has no sink in the model's main runs, so any that stays shuts the face, and limits the growth by assumption. A lack of deposition by the precursor alone, or a window's upper end, is therefore no sign that it's stable. In the other limit, if its carbon can also become graphite with no barrier, which may be too easy, the precursor alone first goes on depositing at 200 °C in rev-vdW-DF2. Only bare C atoms and chains become graphite, so any other fragments can jam the face, and delay that by over 100 K.", "rev-vdW-DF2": 473.0, "r²SCAN+rVV10": 498.0, "optB88-vdW": 473.0}, {"member": "Ru(acac)2(CO)2", "note": "No temperature can be given in RPBE. With shared crowding, 698 K. The precursor's carbon has no sink in the model's main runs, so any that stays shuts the face, and limits the growth by assumption. A lack of deposition by the precursor alone, or a window's upper end, is therefore no sign that it's stable. In the other limit, if its carbon can also become graphite with no barrier, which may be too easy, the precursor alone first goes on depositing at 450 °C in rev-vdW-DF2. Only bare C atoms and chains become graphite, so any other fragments can jam the face, and delay that by over 100 K.", "rev-vdW-DF2": 723.0, "r²SCAN+rVV10": 773.0, "optB88-vdW": 773.0}, {"member": "Ru(acac)3", "note": "No temperature can be given in RPBE. With shared crowding, 698 K. As the precursor lands, a ligand already lets go of much of its hold on the metal, so its binding includes that, and its first barriers aren't those of the whole molecule. Whether a search finds such a form is partly chance, and can make similar precursors' binding differ by over 2 eV. The precursor's carbon has no sink in the model's main runs, so any that stays shuts the face, and limits the growth by assumption. A lack of deposition by the precursor alone, or a window's upper end, is therefore no sign that it's stable. In the other limit, if its carbon can also become graphite with no barrier, which may be too easy, the precursor alone first goes on depositing at 500 °C in rev-vdW-DF2. Only bare C atoms and chains become graphite, so any other fragments can jam the face, and delay that by over 100 K.", "rev-vdW-DF2": 773.0, "r²SCAN+rVV10": 748.0, "optB88-vdW": 798.0}, {"member": "Ru(chd)(CO)3", "note": "Any metal from the precursor by itself grows at this compound face's rates, though it would soon cover the face, so such growth may be false. The precursor's carbon has no sink in the model's main runs, so any that stays shuts the face, and limits the growth by assumption. A lack of deposition by the precursor alone, or a window's upper end, is therefore no sign that it's stable. In the other limit, if its carbon can also become graphite with no barrier, which may be too easy, the precursor alone first goes on depositing at 175 °C in rev-vdW-DF2. Only bare C atoms and chains become graphite, so any other fragments can jam the face, and delay that by over 100 K.", "rev-vdW-DF2": 448.0, "r²SCAN+rVV10": 473.0, "optB88-vdW": 423.0, "RPBE": 448.0}, {"member": "Ru(dmbd)(CO)3", "note": "The precursor's carbon has no sink in the model's main runs, so any that stays shuts the face, and limits the growth by assumption. A lack of deposition by the precursor alone, or a window's upper end, is therefore no sign that it's stable. In the other limit, if its carbon can also become graphite with no barrier, which may be too easy, the precursor alone first goes on depositing at 175 °C in rev-vdW-DF2. Only bare C atoms and chains become graphite, so any other fragments can jam the face, and delay that by over 100 K.", "rev-vdW-DF2": 448.0, "r²SCAN+rVV10": 473.0, "optB88-vdW": 448.0, "RPBE": 523.0}, {"member": "Ru(tmm)(CO)3", "note": "With shared crowding, 448 K. The precursor's carbon has no sink in the model's main runs, so any that stays shuts the face, and limits the growth by assumption. A lack of deposition by the precursor alone, or a window's upper end, is therefore no sign that it's stable. In the other limit, if its carbon can also become graphite with no barrier, which may be too easy, the precursor alone first goes on depositing at 150 °C in rev-vdW-DF2. Only bare C atoms and chains become graphite, so any other fragments can jam the face, and delay that by over 100 K.", "rev-vdW-DF2": 423.0, "r²SCAN+rVV10": 423.0, "optB88-vdW": 423.0, "RPBE": 423.0}, {"member": "Ru3(CO)12", "note": "Perhaps lower in RPBE. Any metal from the precursor by itself grows at this compound face's rates, though it would soon cover the face, so such growth may be false. The precursor's carbon has no sink in the model's main runs, so any that stays shuts the face, and limits the growth by assumption. A lack of deposition by the precursor alone, or a window's upper end, is therefore no sign that it's stable. In the other limit, if its carbon can also become graphite with no barrier, which may be too easy, the precursor alone first goes on depositing at 150 °C in rev-vdW-DF2. Only bare C atoms and chains become graphite, so any other fragments can jam the face, and delay that by over 100 K.", "rev-vdW-DF2": 423.0, "r²SCAN+rVV10": 473.0, "optB88-vdW": 398.0, "RPBE": 323.0}, {"member": "RuCp2", "note": "No temperature can be given in RPBE. The precursor's carbon has no sink in the model's main runs, so any that stays shuts the face, and limits the growth by assumption. A lack of deposition by the precursor alone, or a window's upper end, is therefore no sign that it's stable. In the other limit, if its carbon can also become graphite with no barrier, which may be too easy, the precursor alone first goes on depositing at 250 °C in rev-vdW-DF2. Only bare C atoms and chains become graphite, so any other fragments can jam the face, and delay that by over 100 K.", "rev-vdW-DF2": 523.0, "r²SCAN+rVV10": 548.0, "optB88-vdW": 548.0}, {"member": "[RuCl2(CO)3]2", "note": "Any metal from the precursor by itself grows at this compound face's rates, though it would soon cover the face, so such growth may be false. The precursor's carbon has no sink in the model's main runs, so any that stays shuts the face, and limits the growth by assumption. A lack of deposition by the precursor alone, or a window's upper end, is therefore no sign that it's stable. In the other limit, if its carbon can also become graphite with no barrier, which may be too easy, the precursor alone first goes on depositing at 300 °C in rev-vdW-DF2. Only bare C atoms and chains become graphite, so any other fragments can jam the face, and delay that by over 100 K. RuCl3 (which is assumed to be as volatile as RuI3) leaves as fast as its vapour pressure in the model allows at 425 to 525 °C in rev-vdW-DF2; 375 to 625 °C in r²SCAN+rVV10; 425 to 500 °C in optB88-vdW. That rate is an upper bound, and the pressure can be several powers of ten off, so any etching, onset or end of growth there is unsure.", "rev-vdW-DF2": 573.0, "r²SCAN+rVV10": 648.0, "optB88-vdW": 598.0, "RPBE": 523.0}], "agreement": {"margin": 25.0, "all methods but RPBE": {"on_each_member's_sign": {"agree": 12, "disagree": 0}, "on_each_pair's_order": {"agree": 45, "disagree": 1, "too_close_to_tell": 20}}, "all methods": {"on_each_member's_sign": {"agree": 12, "disagree": 0}, "on_each_pair's_order": {"agree": 44, "disagree": 2, "too_close_to_tell": 20}}, "r²SCAN+rVV10 against rev-vdW-DF2": {"on_each_member's_sign": {"agree": 12, "disagree": 0}, "on_each_pair's_order": {"agree": 46, "disagree": 0, "too_close_to_tell": 20}, "mean_difference": 25.0, "mean_absolute_difference_as_percent_of_the_mean_size": 7.2, "mean_absolute_difference_in_changes_between_members_as_percent_of_their_mean_size": 32.4}, "optB88-vdW against rev-vdW-DF2": {"on_each_member's_sign": {"agree": 12, "disagree": 0}, "on_each_pair's_order": {"agree": 50, "disagree": 0, "too_close_to_tell": 16}, "mean_difference": 8.33, "mean_absolute_difference_as_percent_of_the_mean_size": 4.0, "mean_absolute_difference_in_changes_between_members_as_percent_of_their_mean_size": 24.1}, "RPBE against rev-vdW-DF2": {"on_each_member's_sign": {"agree": 6, "disagree": 0}, "on_each_pair's_order": {"agree": 6, "disagree": 0, "too_close_to_tell": 9}, "mean_difference": -25.0, "mean_absolute_difference_as_percent_of_the_mean_size": 11.1, "mean_absolute_difference_in_changes_between_members_as_percent_of_their_mean_size": 117.9}}}, {"quantity": "the width of the film's window of self-limited growth up to 400 °C, in K (25 for each temperature in it)", "methods_and_checks": ["Our own mean-field simulations of thermal ALD on one face of the film, every 25 °C from 50 to 650 °C, with rate constants from plane-wave DFT: rev-vdW-DF2's structures and vibrations, and each functional's single points. Doses are 10 Pa of the precursor for 2 s and 100 Pa of each co-reactant for 10 s. optB88-vdW is close kin to rev-vdW-DF2, and RPBE has no dispersion, which can give a molecule a false barrier to landing. The model has only the film's own surface and buries free carbon only where a quantity says so, so it can miss the decomposition that ends a real window. It assumes that by-products never return, so that an uphill cycle can run, that a dose of Si or B limits itself, and that just one layer of a compound film can react in a cycle, and mixes freely. It also assumes that H and a co-reactant's own species don't crowd the precursor's, though in DFT's layers they do. Many windows rest on that, so a note gives rev-vdW-DF2's value with shared crowding where it differs. Each cycle has its own list of steps, whose choice can change a carbon-bearing precursor's growth hundreds of times, and decide whether there is any. A full layer can jam, since a step's products need their whole size in it, which can give a false lack of growth. Growth can be very sensitive to those sizes: making one residue 7% smaller cut one cycle's a hundredfold, and giving fragments that differ only in H their own sizes, in place of one, moved some onsets by over 200 K, in several functionals alike. Growth counts as the film's where it's near its composition, the precursor doesn't go on depositing with its residues, and no one foreign solid stays favoured, with over one atom a nm² of its foreign elements on the face, through all the doses (in unlimited growth, the precursor's) of the last cycle, or of most of the last ones where they swing. One usually is after some dose, so a real film may be impure. Growth doesn't count as self-limited where a longer dose of the precursor, or of a co-reactant with Al or Zn, was found to raise the deposit steeply, to several layers. All four functionals put every checked deposition from a halide, a carbonyl or RuO4 too far uphill, by about half of its enthalpy's mean size, so a lack of growth, or etching, may be false even where they agree. This model missed our pass mark against published processes (70% of each outcome right, and temperatures within 50 K, better than guessing their median and 75% in order). So did an earlier version, whose cases guided its changes. It ran at its own doses, on flat faces, and is fitted to no case, but wasn't built blind to any. Growth counted, self-limited or not, at any temperature that the paper tried, unless one foreign solid stayed favoured. The figures are rev-vdW-DF2's. Its new cases are too few for a pass. Of 6 processes that grew the metal, it grew it in 3, but all of those are just old cases with one more dose. In 6 that grew an oxide or a nitride, it grew no metal, but nothing else either. For 7 precursors, its temperatures of decomposition were a mean 219 K from the published ones (42% of the absolute temperature; +162 K with its sign), or 120 K (23%; +40 K) if their carbon can become graphite, against 85 K for guessing their median. Many of the published ones are only upper bounds, and one is disputed. On the old cases, which are no test of the changes, it grew the metal in 19 of the 24 that did (RPBE in 4, and rev-vdW-DF2 in 2 if every adsorbate crowds every other), and wrongly in 3 of the 11 that didn't. It was off by 78 K (16%; +58 K) in 18 lowest reported temperatures of growth, against 47 K for guessing, and by 267 K (50%; +255 K) in 8 of decomposition, or 126 K (24%; +37 K) with graphite, against 86 K. Temperatures outside 50 to 650 °C count as those ends, and without graphite 9 of the 15 precursors didn't decompose below 650 °C. Most of the processes that grew the metal burn the ligands of Ru, Rh or Ir, and none confirms the model's growth from a chloride, or of a silicide or an aluminide. The model also missed our pass mark on published processes for Co, Cu, Ni, Pt, W and four nitrides, with no silicide or aluminide among them. They were listed beforehand, but the model was then changed after runs on closely related cycles, and a few weren't calculated. In rev-vdW-DF2 it grew the metal in 13 of 15 that did (7 if every adsorbate crowds every other, and 4 in RPBE), though two of those were only a Cu precursor's own decomposition. The count stayed at 13 until more of nitrogen's steps were added, which made it 14, but that came after these results had been seen, so the gain is no test. It grew the metal in just 2 of 12 more that had been set aside as poorer tests. It grew a conducting nitride in 2 of 10 that did, and only from 450 °C. Of 28 that gave an oxide, another nitride or nothing, it wrongly grew the conductor in 11 (4 with that crowding), and nothing in 14. With O₂ or O₃ as the only co-reactant, all 12 processes of Co, Cu, Ni and W really gave oxides, but it gave the metal in 7. It was off by a mean 122 K (23% of the absolute temperature; +89 K with its sign) in 11 lowest reported temperatures of growth, most of all on the nitrides, against 79 K for guessing their median. In 11 temperatures of decomposition, many only bounds and none on Cu or Ni, it was off by 264 K (51%; +264 K), or 135 K (26%; +84 K) with graphite, against 66 K. Those figures count as 650 °C the 2 that didn't grow below that, and the 7 that didn't decompose (1 with graphite)."], "members": [{"member": "Ru(C6H6)(chd)", "note": "The precursor's carbon has no sink in the model's main runs, so any that stays shuts the face, and limits the growth by assumption. A lack of deposition by the precursor alone, or a window's upper end, is therefore no sign that it's stable. In the other limit, if its carbon can also become graphite with no barrier, which may be too easy, the precursor alone first goes on depositing at 250 °C in rev-vdW-DF2. Only bare C atoms and chains become graphite, so any other fragments can jam the face, and delay that by over 100 K.", "rev-vdW-DF2": 0.0, "r²SCAN+rVV10": 0.0, "optB88-vdW": 0.0, "RPBE": 0.0}, {"member": "Ru(CO)5", "note": "Any metal from the precursor by itself grows at this compound face's rates, though it would soon cover the face, so such growth may be false. The precursor's carbon has no sink in the model's main runs, so any that stays shuts the face, and limits the growth by assumption. A lack of deposition by the precursor alone, or a window's upper end, is therefore no sign that it's stable. In the other limit, if its carbon can also become graphite with no barrier, which may be too easy, the precursor alone first goes on depositing at 125 °C in rev-vdW-DF2. Only bare C atoms and chains become graphite, so any other fragments can jam the face, and delay that by over 100 K. At 325 to 350 °C in rev-vdW-DF2; 400 °C in r²SCAN+rVV10 the cycles don't settle, but swing, and their mean is given. Such swings need the model's uniform layer, and may not be real.", "rev-vdW-DF2": 0.0, "r²SCAN+rVV10": 0.0, "optB88-vdW": 0.0, "RPBE": 0.0}, {"member": "Ru(EtCp)2", "note": "The precursor's carbon has no sink in the model's main runs, so any that stays shuts the face, and limits the growth by assumption. A lack of deposition by the precursor alone, or a window's upper end, is therefore no sign that it's stable. In the other limit, if its carbon can also become graphite with no barrier, which may be too easy, the precursor alone first goes on depositing at 225 °C in rev-vdW-DF2. Only bare C atoms and chains become graphite, so any other fragments can jam the face, and delay that by over 100 K.", "rev-vdW-DF2": 0.0, "r²SCAN+rVV10": 0.0, "optB88-vdW": 0.0, "RPBE": 0.0}, {"member": "Ru(Me-amd)2(CO)2", "note": "As the precursor lands, a ligand already lets go of much of its hold on the metal, so its binding includes that, and its first barriers aren't those of the whole molecule. Whether a search finds such a form is partly chance, and can make similar precursors' binding differ by over 2 eV. The precursor's carbon has no sink in the model's main runs, so any that stays shuts the face, and limits the growth by assumption. A lack of deposition by the precursor alone, or a window's upper end, is therefore no sign that it's stable. In the other limit, if its carbon can also become graphite with no barrier, which may be too easy, the precursor alone first goes on depositing at 200 °C in rev-vdW-DF2. Only bare C atoms and chains become graphite, so any other fragments can jam the face, and delay that by over 100 K.", "rev-vdW-DF2": 0.0, "r²SCAN+rVV10": 0.0, "optB88-vdW": 0.0, "RPBE": 0.0}, {"member": "Ru(acac)2(CO)2", "note": "The precursor's carbon has no sink in the model's main runs, so any that stays shuts the face, and limits the growth by assumption. A lack of deposition by the precursor alone, or a window's upper end, is therefore no sign that it's stable. In the other limit, if its carbon can also become graphite with no barrier, which may be too easy, the precursor alone first goes on depositing at 450 °C in rev-vdW-DF2. Only bare C atoms and chains become graphite, so any other fragments can jam the face, and delay that by over 100 K.", "rev-vdW-DF2": 0.0, "r²SCAN+rVV10": 0.0, "optB88-vdW": 0.0, "RPBE": 0.0}, {"member": "Ru(acac)3", "note": "As the precursor lands, a ligand already lets go of much of its hold on the metal, so its binding includes that, and its first barriers aren't those of the whole molecule. Whether a search finds such a form is partly chance, and can make similar precursors' binding differ by over 2 eV. The precursor's carbon has no sink in the model's main runs, so any that stays shuts the face, and limits the growth by assumption. A lack of deposition by the precursor alone, or a window's upper end, is therefore no sign that it's stable. In the other limit, if its carbon can also become graphite with no barrier, which may be too easy, the precursor alone first goes on depositing at 500 °C in rev-vdW-DF2. Only bare C atoms and chains become graphite, so any other fragments can jam the face, and delay that by over 100 K.", "rev-vdW-DF2": 0.0, "r²SCAN+rVV10": 0.0, "optB88-vdW": 0.0, "RPBE": 0.0}, {"member": "Ru(chd)(CO)3", "note": "Any metal from the precursor by itself grows at this compound face's rates, though it would soon cover the face, so such growth may be false. The precursor's carbon has no sink in the model's main runs, so any that stays shuts the face, and limits the growth by assumption. A lack of deposition by the precursor alone, or a window's upper end, is therefore no sign that it's stable. In the other limit, if its carbon can also become graphite with no barrier, which may be too easy, the precursor alone first goes on depositing at 175 °C in rev-vdW-DF2. Only bare C atoms and chains become graphite, so any other fragments can jam the face, and delay that by over 100 K.", "rev-vdW-DF2": 0.0, "r²SCAN+rVV10": 0.0, "optB88-vdW": 0.0, "RPBE": 0.0}, {"member": "Ru(dmbd)(CO)3", "note": "The precursor's carbon has no sink in the model's main runs, so any that stays shuts the face, and limits the growth by assumption. A lack of deposition by the precursor alone, or a window's upper end, is therefore no sign that it's stable. In the other limit, if its carbon can also become graphite with no barrier, which may be too easy, the precursor alone first goes on depositing at 175 °C in rev-vdW-DF2. Only bare C atoms and chains become graphite, so any other fragments can jam the face, and delay that by over 100 K.", "rev-vdW-DF2": 0.0, "r²SCAN+rVV10": 0.0, "optB88-vdW": 0.0, "RPBE": 0.0}, {"member": "Ru(tmm)(CO)3", "note": "The precursor's carbon has no sink in the model's main runs, so any that stays shuts the face, and limits the growth by assumption. A lack of deposition by the precursor alone, or a window's upper end, is therefore no sign that it's stable. In the other limit, if its carbon can also become graphite with no barrier, which may be too easy, the precursor alone first goes on depositing at 150 °C in rev-vdW-DF2. Only bare C atoms and chains become graphite, so any other fragments can jam the face, and delay that by over 100 K.", "rev-vdW-DF2": 0.0, "r²SCAN+rVV10": 0.0, "optB88-vdW": 0.0, "RPBE": 0.0}, {"member": "Ru3(CO)12", "note": "Any metal from the precursor by itself grows at this compound face's rates, though it would soon cover the face, so such growth may be false. The precursor's carbon has no sink in the model's main runs, so any that stays shuts the face, and limits the growth by assumption. A lack of deposition by the precursor alone, or a window's upper end, is therefore no sign that it's stable. In the other limit, if its carbon can also become graphite with no barrier, which may be too easy, the precursor alone first goes on depositing at 150 °C in rev-vdW-DF2. Only bare C atoms and chains become graphite, so any other fragments can jam the face, and delay that by over 100 K. At 300 °C in optB88-vdW the cycles don't settle, but swing, and their mean is given. Such swings need the model's uniform layer, and may not be real.", "rev-vdW-DF2": 0.0, "r²SCAN+rVV10": 0.0, "optB88-vdW": 0.0, "RPBE": 0.0}, {"member": "RuCl4", "note": "With shared crowding, 0 K. At 200 °C rev-vdW-DF2 favours solid C after Al(CH3)3, by 1.47 eV an atom. The model keeps such atoms on top, for another dose to remove, so a real film may be less pure, or that solid. Any metal from the precursor by itself grows at this compound face's rates, though it would soon cover the face, so such growth may be false. RuCl3 (which is assumed to be as volatile as RuI3) leaves as fast as its vapour pressure in the model allows at 400 to 625 °C in rev-vdW-DF2; 350 to 600 °C in r²SCAN+rVV10; 425 to 650 °C in optB88-vdW. That rate is an upper bound, and the pressure can be several powers of ten off, so any etching, onset or end of growth there is unsure. Each functional takes free RuCl4 at its own lowest spin, with 0 unpaired electrons in rev-vdW-DF2, but 4 in r²SCAN+rVV10. On the face they all began from rev-vdW-DF2's spin, so one that favours another may bind it too weakly, by up to several tenths of an eV. In rev-vdW-DF2 at 200 °C more of the metal goes into Ru2Al3 than into RuAl. It counts as the film because the whole deposit is within 9 at.% of its composition. At 75 °C in r²SCAN+rVV10 the cycles don't settle, but swing, and their mean is given. Such swings need the model's uniform layer, and may not be real. In rev-vdW-DF2 at 150 to 400 °C a dose converts or removes nearly all of the main solid in the one layer within reach, so with a deeper reach it might go on.", "rev-vdW-DF2": 50.0, "r²SCAN+rVV10": 25.0, "optB88-vdW": 50.0, "RPBE": 0.0}, {"member": "RuCp2", "note": "The precursor's carbon has no sink in the model's main runs, so any that stays shuts the face, and limits the growth by assumption. A lack of deposition by the precursor alone, or a window's upper end, is therefore no sign that it's stable. In the other limit, if its carbon can also become graphite with no barrier, which may be too easy, the precursor alone first goes on depositing at 250 °C in rev-vdW-DF2. Only bare C atoms and chains become graphite, so any other fragments can jam the face, and delay that by over 100 K.", "rev-vdW-DF2": 0.0, "r²SCAN+rVV10": 0.0, "optB88-vdW": 0.0, "RPBE": 0.0}, {"member": "RuF5", "note": "AlF or AlF3 leaves as fast as its vapour pressure in the model allows at 375 to 500 °C in rev-vdW-DF2; 425 and 500 to 650 °C in r²SCAN+rVV10; 250 and 400 to 550 °C in optB88-vdW; 150 to 200 °C in RPBE. That rate is an upper bound, and the pressure can be several powers of ten off, so any etching, onset or end of growth there is unsure. At 350 °C in rev-vdW-DF2; 400 °C in optB88-vdW; 150 °C in RPBE the cycles don't settle, but swing, and their mean is given. Such swings need the model's uniform layer, and may not be real. In rev-vdW-DF2 at 375 to 400 °C a dose converts or removes nearly all of the main solid in the one layer within reach, so with a deeper reach it might go on.", "rev-vdW-DF2": 0.0, "r²SCAN+rVV10": 0.0, "optB88-vdW": 0.0, "RPBE": 0.0}, {"member": "RuH2(PF3)4", "note": "Any metal from the precursor by itself grows at this compound face's rates, though it would soon cover the face, so such growth may be false.", "rev-vdW-DF2": 0.0, "r²SCAN+rVV10": 0.0, "optB88-vdW": 0.0, "RPBE": 0.0}, {"member": "RuO4", "note": "RuO3 leaves as fast as its vapour pressure in the model allows at 425 to 450 °C in rev-vdW-DF2; 625 to 650 °C in r²SCAN+rVV10; 450 to 475 and 525 °C in optB88-vdW. That rate is an upper bound, and the pressure can be several powers of ten off, so any etching, onset or end of growth there is unsure. Near or below the simulated amounts of O*, DFT's layers rebuild the face or react, so their saturation is unsure, and a real face may go on reacting.", "rev-vdW-DF2": 0.0, "r²SCAN+rVV10": 0.0, "optB88-vdW": 0.0, "RPBE": 0.0}, {"member": "[RuCl2(CO)3]2", "note": "Any metal from the precursor by itself grows at this compound face's rates, though it would soon cover the face, so such growth may be false. The precursor's carbon has no sink in the model's main runs, so any that stays shuts the face, and limits the growth by assumption. A lack of deposition by the precursor alone, or a window's upper end, is therefore no sign that it's stable. In the other limit, if its carbon can also become graphite with no barrier, which may be too easy, the precursor alone first goes on depositing at 300 °C in rev-vdW-DF2. Only bare C atoms and chains become graphite, so any other fragments can jam the face, and delay that by over 100 K. RuCl3 (which is assumed to be as volatile as RuI3) leaves as fast as its vapour pressure in the model allows at 425 to 525 °C in rev-vdW-DF2; 375 to 625 °C in r²SCAN+rVV10; 425 to 500 °C in optB88-vdW. That rate is an upper bound, and the pressure can be several powers of ten off, so any etching, onset or end of growth there is unsure. At 150 °C in rev-vdW-DF2; 225 °C in r²SCAN+rVV10; 325 °C in RPBE the cycles don't settle, but swing, and their mean is given. Such swings need the model's uniform layer, and may not be real. In rev-vdW-DF2 at 175 to 400 °C a dose converts or removes nearly all of the main solid in the one layer within reach, so with a deeper reach it might go on.", "rev-vdW-DF2": 0.0, "r²SCAN+rVV10": 0.0, "optB88-vdW": 0.0, "RPBE": 0.0}], "agreement": {"margin": 25.0, "all methods but RPBE": {"on_each_member's_sign": {"agree": 0, "disagree": 0, "too_close_to_tell": 16}, "on_each_pair's_order": {"agree": 0, "disagree": 0, "too_close_to_tell": 120}}, "all methods": {"on_each_member's_sign": {"agree": 0, "disagree": 0, "too_close_to_tell": 16}, "on_each_pair's_order": {"agree": 0, "disagree": 0, "too_close_to_tell": 120}}, "r²SCAN+rVV10 against rev-vdW-DF2": {"on_each_member's_sign": {"agree": 0, "disagree": 0, "too_close_to_tell": 16}, "on_each_pair's_order": {"agree": 0, "disagree": 0, "too_close_to_tell": 120}, "mean_difference": -1.56, "mean_absolute_difference_as_percent_of_the_mean_size": null, "mean_absolute_difference_in_changes_between_members_as_percent_of_their_mean_size": null}, "optB88-vdW against rev-vdW-DF2": {"on_each_member's_sign": {"agree": 1, "disagree": 0, "too_close_to_tell": 15}, "on_each_pair's_order": {"agree": 15, "disagree": 0, "too_close_to_tell": 105}, "mean_difference": 0.0, "mean_absolute_difference_as_percent_of_the_mean_size": null, "mean_absolute_difference_in_changes_between_members_as_percent_of_their_mean_size": null}, "RPBE against rev-vdW-DF2": {"on_each_member's_sign": {"agree": 0, "disagree": 0, "too_close_to_tell": 16}, "on_each_pair's_order": {"agree": 0, "disagree": 0, "too_close_to_tell": 120}, "mean_difference": -3.12, "mean_absolute_difference_as_percent_of_the_mean_size": null, "mean_absolute_difference_in_changes_between_members_as_percent_of_their_mean_size": null}}}]}